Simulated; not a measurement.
{"material": "R3c BaB₂O₄(11-20) on Fm-3m PbSe(111)", "family": "junctions of semiconductors and insulators", "design": {"substrate": "PbSe", "film": "BaB2O4", "fit": 1}, "method": "One abrupt interface between two stoichiometric slabs in vacuum, at 0 K, with the film strained to the substrate. Indices are on the axes of each space group's standard setting. Each crystal was relaxed beforehand in r²SCAN+rVV10 in VASP. The learned potential PET-MAD ranked its faces and endings, and with D3 chose the arrangement, and but for magnetic metals and some other magnets set the film's thinning and inner displacements and each slab's far face, which DFT holds as they are. r²SCAN+rVV10 in our DFT code (PAW, 480 eV, dipole correction) relaxed up to 6 Å on each side of the interface, and the same atoms of each slab alone, for up to three pairs of endings. The values are those of the pair with the highest work of separation less the cost of its two cuts, which is the potential's less what the bare slabs gain in DFT. Band edges are those of the unstrained bulk crystals in HSE06, plus any spin–orbit shift, lined up by the atoms' potentials in each slab's middle, and followed to the interface along any field there. The spin–orbit shifts of PbSe are HSE06's own, on that build. They're how far the whole zone's edges move, against the mean potential, when the coupling is turned on. The spin–orbit shifts of BaB₂O₄ are from r²SCAN in VASP.", "check_against_measurements": {"summary": "The valence offsets were compared with published measurements on 103 pairs, whatever face was measured, and the conduction offsets on 40, many of them derived from measured gaps. They were 0.91 and 0.93 eV off (root mean square). Half of the valence offsets were within 0.38 eV, but 19 missed by over 1 eV, and the worst by 3.9 eV. Sorted afterwards, those with a face that is said to be made neutral by a partly filled plane, or with a warning of a field, did no better than predicting no change, and those with a gap of over 6 eV were about 1.2 eV off. The work and the dipole are unchecked. About a fifth of the library was added after this comparison: most of its magnets, ordered alloys and semimetals, every crystal of over 24 atoms, and those with Pr, Nd or a noble gas.", "properties": {"valence offset": {"bar": "missed, with a mean error in a change of 0.92 eV, against a bar of 0.35 and 1.76 for predicting no change", "least_change_taken_as_resolved": "0.95 eV"}, "conduction offset": {"bar": "missed, with a mean error in a change of 0.70 eV, against a bar of 0.35 and 1.42 for predicting no change", "least_change_taken_as_resolved": "0.95 eV"}}}, "known_limit": "Our DFT code often warns that a k-mesh, which is shifted off Γ, lacks the crystal's symmetry. For 107 bulk crystals with that warning, the HSE06 gaps were within 0.1 eV of VASP's. Its effect on the slabs is untested.", "warnings": ["Only those faces of BaB₂O₄ that have small cells were tried, so it may have one of lower energy.", "Nothing tests how far the two crystals would react in time, or whether this interface could be grown. Other faces, endings or oxygen contents can give very different values."], "caution": "Some of these results are doubtful; see the notes after them.", "substrate": {"formula": "PbSe", "space_group": "Fm-3m", "lattice_lengths_A": [6.145, 6.145, 6.145], "face": "(111)", "cells_in_the_ending": 2, "outer_planes_before_relaxing": "Pb, Se₂ at 1.8 Å", "on_the_relaxed_bare_face": "each element's outermost atom lies at a depth of 0.0 Å for Pb and 1.3 Å for Se", "hse06_gap_eV": 0.15, "r2scan_rvv10_gap_without_spin_orbit_coupling_eV": 0.57, "spin_orbit_coupling_included": true, "bare_ionisation_energy_eV": 4.08, "bare_electron_affinity_eV": 3.93}, "film": {"formula": "BaB2O4", "space_group": "R3c", "lattice_lengths_A": [12.534, 12.534, 12.445], "face": "(11-20)", "cells_in_the_ending": 1, "outer_planes_before_relaxing": "O₂, Ba₂O at 0.5 Å, BaO at 0.9 Å, B₂O₂ at 1.3 Å", "on_the_relaxed_bare_face": "each element's outermost atom lies at a depth of 0.0 Å for O, 0.5 Å for Ba and 1.2 Å for B", "note": "The lattice lengths are the unstrained crystal's, and the bare levels the strained film's.", "hse06_gap_eV": 6.72, "r2scan_rvv10_gap_without_spin_orbit_coupling_eV": 5.47, "spin_orbit_coupling_included": true, "bare_ionisation_energy_eV": 6.67, "bare_electron_affinity_eV": -0.05}, "fit": "1 cell of BaB₂O₄(11-20) on 6 of PbSe(111), with [1-10-1] along [10-1], in 98.1 Å² and 210 atoms; the film is strained by +4.7% and +4.0% in the plane and −2.5% along its normal", "values": {"valence_offset_eV": -3.47, "conduction_offset_eV": 3.1, "work_of_separation_J_per_m2": 0.79, "shortest_distance_across_A": 2.45, "interface_dipole_eV": -0.88, "alignment": "straddling (type I), with the lower conduction edge in PbSe and the higher valence edge in PbSe"}, "standard_errors": {}, "definitions": {"valence_offset_eV": "The film's valence edge less the substrate's.", "conduction_offset_eV": "The film's conduction edge less the substrate's.", "work_of_separation_J_per_m2": "The energy to part the interface into two relaxed slabs, with the film still strained.", "shortest_distance_across_A": "The shortest distance between an atom of the substrate and one of the film.", "interface_dipole_eV": "How far joining raises the film's levels against the substrate's, from where a common vacuum level puts them."}, "search": ["the learned potential PET-MAD, with D3's dispersion, relaxed 32 placings, and has a work of separation of 0.82 J/m² for this one", "PbSe(111) is made neutral by a partly filled outer plane, and ends, before relaxing and in 2 cells of its face, in Pb, Se₂ at 1.8 Å", "BaB₂O₄ ends, before relaxing and in one cell of its face, in O₂, Ba₂O at 0.5 Å, BaO at 0.9 Å, B₂O₂ at 1.3 Å"], "other_endings": [], "bonding": "shortest distance across 2.45 Å (O–Pb, the film's atom first); contacts within 1.17 times their covalent radii and 0.7 Å of both atoms' shortest: O–Pb 1.0 per nm² at 2.45 Å, Ba–Se 7.1 per nm² at 3.33–3.84 Å", "structure": {"cell_A": [[-8.69, 0.0, 0.0], [-2.173, -11.289, 0.0], [0.0, 0.0, 56.0]], "symbols": "Pb Se Se Pb Pb Se Se Pb Pb Se Se Pb Pb Se Se Pb Pb Se Se Pb Pb Se Se Pb Pb Se Se Pb Pb Se Se Pb Pb Se Se Pb Pb Se Se Pb Pb Se Se Pb Pb Se Se Pb Pb Se Se Pb Pb Se Se Pb Pb Se Se Pb Pb Se Se Pb Pb Se Se Pb Pb Se Se Pb Pb Se Se Pb Pb Se Se Pb Pb Se Se Pb O O Ba Ba O O Ba B B O O B O O B O B O O B O O B O O B O B O O B O O B B Ba O O Ba Ba O O O O Ba Ba O O Ba B B O O B O O B O B O O B O O B O O B O B O O B O O B B Ba O O Ba Ba O O O O Ba Ba O O Ba B B O O B O O B O B O O B O O B O O B O B O O B O O B B Ba O O Ba Ba O O", "substrate_atoms": 84, "positions_from_the_learned_potential_A": [[-6.62, -8.84, 6.69], [-8.63, -9.99, 8.18], [-6.61, -6.32, 8.07], [-4.36, -7.54, 10.0], [-8.75, -7.55, 9.86], [-6.46, -8.75, 11.76], [-2.22, -8.81, 11.69], [-8.69, -10.03, 13.5], [-6.52, -6.27, 13.5], [-4.35, -7.53, 15.27], [-8.69, -7.53, 15.27], [-6.52, -8.78, 17.05], [-2.17, -8.78, 17.05], [-8.69, -10.03, 18.82], [-6.52, -6.27, 18.82], [-4.35, -7.53, 20.6], [-8.69, -7.53, 20.6], [-6.52, -8.78, 22.37], [-2.17, -8.78, 22.37], [-8.69, -10.03, 24.14], [-6.52, -6.27, 24.14], [-4.37, -7.56, 25.86], [-8.66, -7.54, 25.92], [-6.42, -8.72, 27.81], [-2.12, -8.83, 27.68], [-8.75, -9.97, 29.55], [-6.39, -6.2, 29.48], [-8.59, -7.29, 30.87], [-2.28, -1.32, 6.69], [-4.28, -2.46, 8.18], [-4.43, -10.09, 8.07], [-0.01, -0.01, 10.0], [-4.4, -0.03, 9.86], [-2.12, -1.22, 11.76], [-6.57, -1.28, 11.69], [-4.35, -2.51, 13.5], [-4.35, -10.03, 13.5], [-0.0, -0.0, 15.27], [-4.35, 0.0, 15.27], [-2.17, -1.25, 17.05], [-6.52, -1.25, 17.05], [-4.35, -2.51, 18.82], [-4.35, -10.03, 18.82], [-0.0, -0.0, 20.6], [-4.35, -0.0, 20.6], [-2.17, -1.25, 22.37], [-6.52, -1.25, 22.37], [-4.35, -2.51, 24.14], [-4.35, -10.03, 24.14], [-2.2, -11.29, 25.86], [-4.38, -0.01, 25.92], [-2.14, -1.25, 27.73], [-6.49, -1.21, 27.68], [-4.47, -2.59, 29.33], [-4.22, -10.03, 29.57], [-4.15, -0.03, 30.9], [-8.79, -5.08, 6.69], [-2.11, -6.23, 8.18], [-8.78, -2.56, 8.07], [-6.53, -3.78, 10.0], [-2.23, -3.79, 9.86], [-8.64, -4.98, 11.76], [-4.4, -5.05, 11.69], [-2.17, -6.27, 13.5], [-8.69, -2.51, 13.5], [-6.52, -3.76, 15.27], [-2.17, -3.76, 15.27], [-8.69, -5.02, 17.05], [-4.35, -5.02, 17.05], [-2.17, -6.27, 18.82], [-8.69, -2.51, 18.82], [-6.52, -3.76, 20.6], [-2.17, -3.76, 20.6], [-8.69, -5.02, 22.37], [-4.35, -5.02, 22.37], [-2.17, -6.27, 24.14], [-8.69, -2.51, 24.14], [-6.53, -3.73, 25.89], [-2.15, -3.75, 25.88], [-8.6, -5.0, 27.71], [-4.35, -5.01, 27.63], [-2.25, -6.33, 29.4], [-8.73, -2.55, 29.5], [-2.16, -3.81, 30.82], [-8.11, -7.74, 49.31], [-5.74, -10.12, 48.98], [-5.99, -6.44, 48.75], [-7.34, -2.38, 48.51], [-8.28, -4.71, 48.56], [-1.15, -1.45, 48.22], [-3.3, -9.95, 48.35], [-8.29, -8.28, 48.15], [-6.2, -10.64, 47.89], [-3.26, -2.7, 48.06], [-1.74, -5.78, 48.0], [-9.13, -5.33, 47.74], [-5.21, -0.1, 47.69], [-5.29, -4.02, 47.78], [-2.05, -2.19, 47.57], [-9.44, -8.98, 47.69], [-4.15, -3.47, 47.31], [-3.63, -7.19, 47.42], [-7.27, -8.1, 47.14], [-2.51, -6.52, 47.11], [-5.37, -10.49, 46.71], [-8.67, -5.54, 46.41], [-5.57, -0.67, 46.45], [-1.78, -2.51, 46.22], [-6.7, -1.35, 46.29], [-9.65, -9.32, 46.35], [-3.87, -3.63, 45.93], [-7.45, -8.33, 45.79], [-2.1, -9.89, 45.97], [-2.04, -6.54, 45.75], [-5.6, -11.12, 45.49], [-4.65, -0.53, 45.39], [-8.63, -9.03, 45.44], [-9.49, -6.0, 45.37], [-2.73, -3.06, 45.33], [-6.4, -4.9, 44.96], [-6.61, -7.89, 44.86], [-4.77, -11.04, 44.47], [-3.97, -8.34, 44.62], [-8.79, -1.0, 44.61], [-9.04, -5.9, 44.12], [-2.53, -2.98, 44.03], [-6.88, -2.98, 43.36], [-4.7, -5.9, 43.26], [-4.38, -1.27, 42.81], [-8.33, -8.5, 42.77], [-9.44, -11.03, 42.71], [-2.28, -7.82, 42.41], [-2.07, -4.93, 42.35], [-7.08, -3.19, 42.07], [-5.14, -6.07, 42.03], [-4.19, -9.15, 41.97], [-0.5, -0.88, 41.91], [-8.0, -0.14, 41.7], [-6.31, -6.78, 41.71], [-6.27, -10.29, 41.53], [-3.07, -8.4, 41.53], [-8.17, -3.9, 41.55], [-5.16, -9.69, 41.11], [-2.4, -2.13, 41.11], [-6.17, -2.66, 41.14], [-1.31, -1.4, 40.89], [-4.41, -5.55, 40.93], [-9.84, -11.19, 40.35], [-6.74, -7.05, 40.39], [-2.91, -8.3, 40.15], [-7.83, -7.77, 40.17], [-8.43, -4.05, 40.17], [-4.91, -9.54, 39.73], [-6.34, -2.76, 39.75], [-9.53, -4.64, 39.76], [-0.88, -1.13, 39.57], [-4.74, -5.79, 39.59], [-5.93, -6.53, 39.37], [-7.45, -3.51, 39.32], [-8.39, -0.42, 39.25], [-3.82, -8.83, 39.21], [-7.5, -10.57, 38.93], [-5.53, -2.18, 38.88], [-4.0, -5.38, 38.57], [-2.9, -2.86, 38.51], [-9.81, -6.92, 38.46], [-7.95, -0.26, 38.02], [-3.62, -8.62, 37.92], [-7.97, -8.62, 37.25], [-3.61, -0.25, 37.16], [-5.48, -6.6, 36.67], [-7.21, -2.71, 36.71], [-8.06, -5.37, 36.73], [-1.11, -2.22, 36.52], [-3.19, -10.58, 36.33], [-8.19, -8.62, 35.96], [-4.17, -0.2, 35.97], [-3.07, -3.29, 35.71], [-1.46, -6.15, 35.84], [-8.93, -5.44, 35.74], [-5.36, -0.87, 35.6], [-5.23, -4.09, 35.02], [-1.94, -2.47, 35.54], [-9.35, -9.18, 35.36], [-4.11, -3.42, 34.78], [-3.52, -6.97, 34.89], [-7.25, -8.01, 35.09], [-2.39, -6.3, 34.8], [-5.73, -10.71, 34.97], [-8.69, -4.81, 34.5], [-5.94, -0.78, 34.31], [-1.79, -1.86, 34.29], [-6.97, -1.53, 33.93], [-9.67, -8.95, 34.02], [-3.89, -2.76, 33.54], [-7.54, -7.64, 33.78], [-2.08, -9.46, 33.46], [-2.02, -5.71, 33.56], [-6.3, -10.49, 33.73], [-7.53, -11.12, 33.46], [-8.78, -8.12, 33.31], [-9.48, -5.09, 33.38], [-2.74, -2.0, 33.28], [-6.52, -4.09, 32.69], [-6.74, -6.86, 33.05], [-5.7, -9.79, 32.79], [-4.18, -7.79, 32.46], [-8.69, -0.35, 32.06], [-9.02, -4.74, 32.18], [-2.49, -1.41, 32.11]], "relaxed_positions_A": [[-6.62, -8.84, 6.69], [-8.63, -9.99, 8.18], [-6.61, -6.32, 8.07], [-4.36, -7.54, 10.0], [-8.75, -7.55, 9.86], [-6.46, -8.75, 11.76], [-2.22, -8.81, 11.69], [-8.69, -10.03, 13.5], [-6.52, -6.27, 13.5], [-4.35, -7.53, 15.27], [-8.69, -7.53, 15.27], [-6.52, -8.78, 17.05], [-2.17, -8.78, 17.05], [-8.69, -10.03, 18.82], [-6.52, -6.27, 18.82], [-4.35, -7.53, 20.6], [-8.69, -7.53, 20.6], [-6.52, -8.78, 22.37], [-2.17, -8.78, 22.37], [-8.69, -10.03, 24.14], [-6.52, -6.27, 24.14], [-4.37, -7.56, 25.89], [-8.66, -7.53, 25.94], [-6.41, -8.72, 27.78], [-2.13, -8.82, 27.64], [-8.8, -9.98, 29.56], [-6.34, -6.2, 29.54], [-8.6, -7.33, 30.81], [-2.28, -1.32, 6.69], [-4.28, -2.46, 8.18], [-4.43, -10.09, 8.07], [-0.01, -0.01, 10.0], [-4.4, -0.03, 9.86], [-2.12, -1.22, 11.76], [-6.57, -1.28, 11.69], [-4.35, -2.51, 13.5], [-4.35, -10.03, 13.5], [0.0, 0.0, 15.27], [-4.35, 0.0, 15.27], [-2.17, -1.25, 17.05], [-6.52, -1.25, 17.05], [-4.35, -2.51, 18.82], [-4.35, -10.03, 18.82], [0.0, 0.0, 20.6], [-4.35, 0.0, 20.6], [-2.17, -1.25, 22.37], [-6.52, -1.25, 22.37], [-4.35, -2.51, 24.14], [-4.35, -10.03, 24.14], [-2.21, -11.29, 25.89], [-4.37, 0.01, 25.95], [-2.13, -1.24, 27.73], [-6.5, -1.21, 27.66], [-4.51, -2.58, 29.35], [-4.21, -10.02, 29.57], [-4.19, -0.02, 30.87], [-8.79, -5.08, 6.69], [-2.11, -6.23, 8.18], [-8.78, -2.56, 8.07], [-6.53, -3.78, 10.0], [-2.23, -3.79, 9.86], [-8.64, -4.98, 11.76], [-4.4, -5.05, 11.69], [-2.17, -6.27, 13.5], [-8.69, -2.51, 13.5], [-6.52, -3.76, 15.27], [-2.17, -3.76, 15.27], [-8.69, -5.02, 17.05], [-4.35, -5.02, 17.05], [-2.17, -6.27, 18.82], [-8.69, -2.51, 18.82], [-6.52, -3.76, 20.6], [-2.17, -3.76, 20.6], [-8.69, -5.02, 22.37], [-4.35, -5.02, 22.37], [-2.17, -6.27, 24.14], [-8.69, -2.51, 24.14], [-6.54, -3.73, 25.92], [-2.14, -3.76, 25.92], [-8.59, -4.99, 27.7], [-4.35, -5.0, 27.63], [-2.29, -6.34, 29.44], [-8.71, -2.54, 29.52], [-2.17, -3.8, 30.8], [-8.09, -7.75, 49.27], [-5.71, -10.14, 48.94], [-5.97, -6.46, 48.7], [-7.32, -2.39, 48.47], [-8.26, -4.73, 48.52], [-1.13, -1.46, 48.18], [-3.28, -9.97, 48.31], [-8.26, -8.3, 48.11], [-6.17, -10.66, 47.85], [-3.23, -2.72, 48.02], [-1.72, -5.79, 47.96], [-9.1, -5.34, 47.7], [-5.18, -0.12, 47.64], [-5.26, -4.03, 47.74], [-2.02, -2.21, 47.53], [-9.41, -8.99, 47.65], [-4.13, -3.49, 47.27], [-3.6, -7.21, 47.37], [-7.25, -8.11, 47.1], [-2.49, -6.54, 47.06], [-5.35, -10.51, 46.67], [-8.65, -5.56, 46.37], [-5.54, -0.69, 46.41], [-1.76, -2.53, 46.17], [-6.67, -1.37, 46.25], [-9.62, -9.34, 46.31], [-3.85, -3.64, 45.88], [-7.42, -8.34, 45.75], [-2.08, -9.91, 45.93], [-2.02, -6.55, 45.71], [-5.58, -11.13, 45.44], [-4.63, -0.55, 45.35], [-8.6, -9.04, 45.39], [-9.46, -6.02, 45.32], [-2.71, -3.08, 45.29], [-6.38, -4.91, 44.92], [-6.58, -7.91, 44.82], [-4.75, -11.05, 44.43], [-3.95, -8.36, 44.57], [-8.77, -1.02, 44.57], [-9.01, -5.92, 44.08], [-2.51, -3.0, 43.98], [-6.86, -2.99, 43.32], [-4.67, -5.92, 43.22], [-4.35, -1.29, 42.77], [-8.31, -8.52, 42.73], [-9.41, -11.04, 42.67], [-2.25, -7.84, 42.36], [-2.05, -4.95, 42.31], [-7.06, -3.2, 42.03], [-5.11, -6.09, 41.99], [-4.17, -9.17, 41.92], [-0.48, -0.89, 41.87], [-7.97, -0.16, 41.65], [-6.28, -6.79, 41.67], [-6.24, -10.3, 41.48], [-3.05, -8.42, 41.49], [-8.15, -3.91, 41.51], [-5.14, -9.71, 41.07], [-2.37, -2.14, 41.06], [-6.14, -2.67, 41.09], [-1.29, -1.42, 40.85], [-4.39, -5.56, 40.89], [-9.82, -11.21, 40.31], [-6.72, -7.07, 40.35], [-2.88, -8.32, 40.1], [-7.8, -7.79, 40.13], [-8.4, -4.06, 40.13], [-4.89, -9.56, 39.69], [-6.31, -2.78, 39.7], [-9.51, -4.65, 39.72], [-0.85, -1.15, 39.53], [-4.71, -5.8, 39.54], [-5.91, -6.54, 39.33], [-7.43, -3.53, 39.27], [-8.37, -0.44, 39.21], [-3.8, -8.85, 39.17], [-7.48, -10.59, 38.88], [-5.51, -2.19, 38.83], [-3.98, -5.4, 38.53], [-2.87, -2.88, 38.47], [-9.78, -6.93, 38.42], [-7.93, -0.27, 37.97], [-3.59, -8.64, 37.88], [-7.94, -8.64, 37.21], [-3.59, -0.27, 37.12], [-5.47, -6.58, 36.58], [-7.2, -2.72, 36.61], [-8.06, -5.39, 36.74], [-1.1, -2.25, 36.51], [-3.15, -10.58, 36.2], [-8.17, -8.64, 35.92], [-4.16, -0.19, 35.93], [-3.07, -3.3, 35.7], [-1.44, -6.16, 35.82], [-8.92, -5.44, 35.74], [-5.36, -0.84, 35.57], [-5.24, -4.08, 35.01], [-1.93, -2.48, 35.52], [-9.32, -9.2, 35.33], [-4.12, -3.41, 34.77], [-3.5, -6.97, 34.86], [-7.23, -8.04, 35.06], [-2.39, -6.28, 34.77], [-5.72, -10.69, 34.94], [-8.68, -4.77, 34.53], [-5.95, -0.73, 34.28], [-1.79, -1.86, 34.28], [-6.99, -1.48, 33.92], [-9.67, -8.93, 33.99], [-3.9, -2.73, 33.55], [-7.53, -7.6, 33.76], [-2.08, -9.44, 33.44], [-2.02, -5.64, 33.57], [-6.3, -10.44, 33.7], [-7.54, -11.06, 33.45], [-8.79, -8.06, 33.3], [-9.48, -5.0, 33.39], [-2.76, -1.96, 33.27], [-6.51, -4.09, 32.6], [-6.74, -6.8, 33.07], [-5.7, -9.72, 32.77], [-4.2, -7.74, 32.33], [-8.71, -0.3, 31.97], [-9.03, -4.61, 32.22], [-2.51, -1.35, 32.12]], "largest_force_eV_per_A": 0.224}, "notes_on_the_results": {"warnings": ["PbSe's bare levels, and so the dipole, are those of its partly filled plane, and may be far from a real surface's. So may the line-up, where the crystals hardly bond.", "Spin–orbit coupling may close or invert PbSe's gap, so its edges may be out by a few tenths of an eV.", "In the slab of BaB₂O₄, the elements' potentials have shifted from the bulk's by amounts that differ by 0.32 eV, and their mean places its edges.", "The joined cell has rearranged, moving an atom of O in BaB₂O₄ by 1.7 Å, and another search could end elsewhere.", "Alone, the slab of BaB₂O₄ has rearranged, moving an atom of O by 2.1 Å. Its bare levels are that slab's, and the work is measured against it.", "The comparison with measurements had no search of the whole zone, and took every spin–orbit shift from r²SCAN, so it doesn't test how the edges of PbSe are found here."]}, "run_times": ["structure search with the learned potential PET-MAD and D3 (210 atoms): 1,195 s on 16 vCPUs (AMD EPYC).", "r²SCAN+rVV10 potentials and edges of a bulk crystal in our DFT code, 2 runs (2 to 42 atoms): 4 to 18 s each on 16 vCPUs (AMD EPYC).", "HSE06 band edges of a bulk crystal in our DFT code (2 atoms): 6 s on 16 vCPUs (AMD EPYC).", "HSE06 band edges of a bulk crystal in our DFT code (42 atoms): 25 s on 60 vCPUs (AMD EPYC).", "r²SCAN+rVV10 relaxation of a slab in our DFT code, 3 runs (84 to 210 atoms): 103 to 957 s each on 16 vCPUs (AMD EPYC, Intel Xeon).", "r²SCAN+rVV10 single point of a slab in our DFT code, 3 runs (84 to 210 atoms): 65 to 515 s each on 16 vCPUs (AMD EPYC).", "HSE06 band edges of PbSe, at listed points and over the zone, in our DFT code (2 atoms): 9 s on 16 vCPUs (Intel Xeon).", "HSE06 band edges of PbSe over the zone, without and with spin–orbit coupling, each started from r²SCAN, in our DFT code (2 atoms): 41 s on 16 vCPUs (Intel Xeon).", "HSE06 band edges of BaB₂O₄, at listed points and over the zone, in our DFT code (42 atoms): 35 s on 16 vCPUs (AMD EPYC)."]}